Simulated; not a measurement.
{"property": "ideal tensile strength", "host": "TiSi2", "host_structure": "C54", "load": "tension along [0 1 0]", "series": ["Ideal strengths of C54 TiSi2", "The ideal strength of C54 crystals in tension along [0 1 0]"], "definition": "The crystal is stretched along [0 1 0], which is z, with its atoms and the other five stresses relaxed. The x axis is along [1 0 0]. The ideal strength is the first peak of the true stress against the engineering strain, along a path that keeps the cell's periodicity and the symmetry that the load leaves. It is an upper bound for a crystal with no defects, and real ones usually fail far below it.", "method": "r²SCAN, PBEsol and RPBE each relaxed the crystal and followed its own path, in VASP 6.6.1 (a patched build), in a cell of 6 atoms with 1,000 k-points and Methfessel–Paxton smearing of 0.2 eV. All values are from plane waves to 600 eV and the PAW datasets Ti_sv_GW and Si. Stresses were corrected for the basis's Pulay stress. An optimiser of ours relaxed whatever the load's symmetry leaves free, until what was left should change the stress by about 1% or 0.02 GPa, though a point, even the peak, can be some 6% high where the crystal is about to give way. The highest point was then nudged, within that symmetry, and relaxed again more tightly. A fall of under 2% or 0.12 GPa isn't counted as a peak. The peak is the highest calculated point, so its strain can be off by half a step, and its stress can be about 2% low. The runs had no spin, and at the highest stress a start from parallel moments found no lower state. r²SCAN's path was tested near its highest stress, and further back if it was unstable there. The test took the phonons by finite displacements (Phonopy), at the 6 wavevectors of a supercell of 36 atoms with 125 k-points, and long waves in every direction from the elastic constants under that stress. It misses instabilities at other wavevectors, and any that has healed by that strain. Wavevectors are in the conventional cell's reciprocal vectors. There is no spin–orbit coupling, zero-point motion or temperature.", "known_errors": "On the cases calculated so far, the main method missed its check against published measurements, most of them taken from abstracts or at second hand: the limit in tension should be at least the strength of the best whiskers, nanowires and sheets, and was 2.4 times that at the median of 31 axes. But it was over 10% below in 5, mostly fcc metals along [1 1 0], whose measurements are themselves doubtful. Over all, the order was right in 84% of the pairs whose measurements differ by over 30%. In a sample of cases, a finer k-mesh with less smearing moved most peaks by under 1%, but several metals' by up to 7%. Where a curve pauses, the mesh can also decide whether that pause counts as the first peak, and so change the value severalfold. Single points in a second code, our DFT code, on the same structures gave most peak stresses within 2%, and all over 1 GPa within 6%. A metal's first slope is less certain than its peak. ", "peak_stress_GPa": {"r2SCAN": 28.5, "PBEsol": 29.0, "RPBE": 25.3}, "agreement": "The methods span 3.7 GPa, or 13% of their mean size.", "strain_at_the_peak_percent": {"r2SCAN": 20.0, "PBEsol": 20.0, "RPBE": 20.0}, "how_the_path_ends": {"r2SCAN, PBEsol and RPBE": "The stress passes through a smooth peak."}, "earlier_instability": "In r²SCAN no tested phonon or long wave is clearly unstable at a strain of 15.0%, where the stress is 96% of its highest.", "peak_stress_over_modulus_under_this_load_r2SCAN": 0.089, "unstrained_crystal": {"space_group": "Fddd (70)", "conventional_cell_to_which_the_indices_refer": {"r2SCAN": {"a_ang": 8.234, "b_ang": 4.782, "c_ang": 8.514}, "PBEsol": {"a_ang": 8.185, "b_ang": 4.764, "c_ang": 8.499}, "RPBE": {"a_ang": 8.318, "b_ang": 4.834, "c_ang": 8.601}}, "modulus_under_this_load_from_the_elastic_constants_r2SCAN_GPa": 322, "the_same_from_a_parabola_through_the_path's_first_three_points_r2SCAN_GPa": 322, "structure_r2SCAN": {"cell_ang": [[4.117, 4.257, 0.0], [0.0, 4.257, 2.391], [4.117, 0.0, 2.391]], "atoms_ang": ["Ti 0.000 0.000 0.000", "Ti 6.176 6.386 3.586", "Si 2.778 4.257 2.391", "Si 5.456 4.257 2.391", "Si 3.397 2.129 1.195", "Si 0.720 2.129 1.195"]}}, "path_r2SCAN": {"columns": ["strain_percent", "stress_GPa", "energy_meV_per_atom", "volume_change_percent", "strain_along_x_percent", "strain_along_y_percent", "the_Ti–Si_bond_that_stretches_most_ang"], "rows": ["0.0 | 0.02 | 0.0 | 0.0 | 0.0 | 0.0 | 2.74", "1.0 | 3.14 | 1.4 | 0.8 | -0.1 | -0.2 | 2.761", "2.5 | 7.42 | 8.4 | 1.9 | -0.1 | -0.4 | 2.794", "5.0 | 13.5 | 31.3 | 3.9 | -0.2 | -0.9 | 2.849", "7.5 | 18.5 | 66.0 | 6.0 | -0.1 | -1.3 | 2.905", "10.0 | 22.4 | 110.1 | 8.0 | 0.0 | -1.8 | 2.961", "12.5 | 25.4 | 161.4 | 10.1 | 0.0 | -2.2 | 3.017", "15.0 | 27.4 | 217.9 | 12.2 | 0.1 | -2.6 | 3.075", "17.5 | 28.4 | 277.3 | 14.2 | 0.3 | -3.1 | 3.134", "20.0 | 28.5 | 337.7 | 16.0 | 0.1 | -3.5 | 3.194", "22.5 | 27.6 | 396.8 | 17.7 | 0.0 | -3.9 | 3.254"]}, "tests_of_stability_r2SCAN": {"columns": ["strain_percent", "lowest_phonon", "stiffness_of_the_softest_long_wave_GPa"], "rows": ["15.0 | 0.70 THz at q = (1, 0, 0) | 33.2"]}, "path_PBEsol_strain_percent_and_stress_GPa": "0.0 0.01; 1.0 3.1; 2.5 7.35; 5.0 13.5; 7.5 18.4; 10.0 22.4; 12.5 25.6; 15.0 27.8; 17.5 28.9; 20.0 29.0; 22.5 28.3", "path_RPBE_strain_percent_and_stress_GPa": "0.0 0.02; 1.0 2.78; 2.5 6.58; 5.0 12.0; 7.5 16.3; 10.0 19.9; 12.5 22.6; 15.0 24.3; 17.5 25.2; 20.0 25.3; 22.5 24.7", "at_the_highest_stress_r2SCAN": {"space_group": "Fddd (70)", "stresses_xx_yy_zz_yz_xz_xy_GPa_tension_positive": [0.0, 0.01, 28.5, 0.0, 0.0, 0.0], "bonds_in_the_cell_with_their_lengths_unstrained_and_here_ang": ["8 Ti–Si: 2.74 to 3.19", "4 Si–Si: 2.79 to 3.16", "2 Si–Si: 2.68 to 2.81", "4 Si–Si: 2.52 to 2.61", "8 Ti–Si: 2.55 to 2.59", "4 Ti–Si: 2.78 to 2.72"], "structure": {"cell_ang": [[4.123, 4.109, 0.0], [0.0, 4.109, 2.869], [4.123, 0.0, 2.869]], "atoms_ang": ["Ti 0.000 0.000 0.000", "Ti 6.185 6.163 4.303", "Si 2.719 4.109 2.869", "Si 5.527 4.109 2.869", "Si 3.465 2.054 1.434", "Si 0.658 2.054 1.434"]}}, "run_times": ["r²SCAN relaxation of the crystal, in VASP (6 atoms): 535 s on 32 vCPUs (AMD EPYC).", "r²SCAN relaxations along the path, in VASP (6 atoms): 877 s on 32 vCPUs (AMD EPYC).", "r²SCAN single point at the peak, and a trial of moments, in VASP (6 atoms): 267 s on 32 vCPUs (AMD EPYC).", "r²SCAN phonons and stiffness of the unstrained crystal, in VASP (36 atoms): 5,038 s on 32 vCPUs (AMD EPYC).", "r²SCAN phonons and stiffness of the strained crystal, in VASP (36 atoms): 7,871 s on 32 vCPUs (Intel Xeon).", "PBEsol relaxation of the crystal, in VASP (6 atoms): 117 s on 32 vCPUs (AMD EPYC).", "PBEsol relaxations along the path, in VASP (6 atoms): 477 s on 32 vCPUs (AMD EPYC).", "RPBE relaxation of the crystal, in VASP (6 atoms): 116 s on 32 vCPUs (Intel Xeon).", "RPBE relaxations along the path, in VASP (6 atoms): 454 s on 32 vCPUs (AMD EPYC)."]}